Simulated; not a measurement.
{"property": "energy of slip along a plane", "host": "Zr", "host_structure": "hcp", "slip": "slip by 1/3[1 -1 0 0] on (0 0 0 1)", "condition": "+2% of biaxial strain", "series": ["The slip by 1/3[1 -1 0 0] on (0 0 0 1) in hcp Zr, by biaxial strain"], "definition": "It's the generalised stacking-fault energy: the excess over the perfect crystal, for each unit of area, as the crystal above a plane slips on that below. Its highest value is the unstable fault energy, and isn't a dislocation's Peierls barrier. On the straight path the atoms and the cell relax only along the normal. No atom relaxes along the vector, and the plane keeps its smallest cell, so a lower route may exist. The strain lies in the fault's plane, and the crystal is free along the normal.", "method": "r²SCAN, with plane waves and PAW, in a leaning periodic cell of 8 atoms with no vacuum, and one slip plane in its 20 Å. The learned potential PET-MAD mapped 77 shifts, up to 0.7 Å to either side of the straight path, in the unstrained neutral crystal. It found no route over 4% lower, and r²SCAN's top fell by under 2% when it was shaken and freed sideways. The plane waves faded out smoothly about a cutoff of 300 eV, with Gaussian smearing of 0.2 eV, and energies are taken to zero width. It was relaxed on 14×14×3 k-points, and its energy is on 26×26×5. The DFT code's search for lower electronic states ran on each final structure, and included magnetic ones. PBEsol, RPBE and LDA repeated the highest points and the end as single points on r²SCAN's structures, at 300, 300 and 300 eV. The structures were scaled by 0.986 for PBEsol, 1.007 for RPBE and 0.976 for LDA, which brings the pure host to that functional's own volume. There is no spin–orbit coupling, and no vibration or temperature. Neighbours are listed out to 3.89 Å, or to 1.22 times the nearest one's distance if that is more.", "known_errors": "The energy of slip hasn't been checked against measurements. Cells half as long again moved six curves' tops by 0.3% on average. A search on a wider grid, with about four times the points, found no lower unbroken path for any of 20 curves drawn at random. The effect of strain or of carriers hasn't been checked against measurements.", "geometry_r2SCAN": {"vector_in_the_printed_cells_ang": [0.0, 1.911, 0.0], "its_length_ang": 1.911, "gap_between_the_atomic_planes_ang": 2.541}, "straight_path": {"highest_energy_mJ_per_m2": {"r2SCAN": 376, "PBEsol": 276, "RPBE": 308, "LDA": 243}, "agreement": "The methods agree on the sign. They span 133, or 44% of their mean size.", "its_share_of_the_vector": 0.67, "steepest_slope_r2SCAN_GPa": 4.42, "curve_r2SCAN": {"share_of_the_vector": [0.1, 0.2, 0.3, 0.4, 0.5, 0.6, 0.67, 0.7, 0.8, 0.9, 1.0], "energy_mJ_per_m2": [20.7, 78.1, 157, 238, 313, 366, 376, 372, 343, 313, 302], "restoring_stress_GPa": [2.0, 3.45, 4.01, 3.84, 3.06, 1.33, -0.18, -0.74, -1.64, -1.14, 0.0], "expansion_along_the_normal_ang": [0.0, 0.0, 0.01, 0.03, 0.04, 0.04, 0.04, 0.04, 0.04, 0.05, 0.05], "shortest_distance_across_the_plane_ang": ["Zr–Zr 3.13", "Zr–Zr 3.10", "Zr–Zr 3.09", "Zr–Zr 3.08", "Zr–Zr 3.09", "Zr–Zr 3.10", "Zr–Zr 3.10", "Zr–Zr 3.10", "Zr–Zr 3.11", "Zr–Zr 3.15", "Zr–Zr 3.19"]}, "at_the_highest_point_r2SCAN": {"on_the_coarser_mesh_mJ_per_m2": 378, "nearest_inequivalent_atoms": [{"element": "Zr", "height_ang": -3.83, "neighbours_ang": "3 Zr at 3.167, 3 Zr at 3.183, 6 Zr at 3.310"}, {"element": "Zr", "height_ang": -1.3, "neighbours_ang": "2 Zr at 3.099, 3 Zr at 3.167, 6 Zr at 3.310, 1 Zr at 3.636"}], "cell_ang": [[3.31, 0.0, 0.0], [1.655, 2.866, 0.0], [0.0, 1.28, 20.365]], "atoms_ang": ["Zr 1.655 0.955 1.250", "Zr 3.310 1.911 3.792", "Zr 1.655 0.955 6.337", "Zr 3.310 1.911 8.863", "Zr 1.655 2.236 11.464", "Zr 3.310 3.191 13.990", "Zr 1.655 2.236 16.535", "Zr 3.310 3.191 19.077"]}}, "energy_at_the_straight_path's_end_mJ_per_m2": {"r2SCAN": 302, "PBEsol": 225, "RPBE": 245, "LDA": 200}, "perfect_crystal_r2SCAN": {"space_group": "P6_3/mmc (194)", "unstrained_cell_to_which_the_indices_refer": {"a_ang": 3.245, "b_ang": 3.245, "c_ang": 5.155, "alpha": 90.0, "beta": 90.0, "gamma": 120.0}, "bulk_modulus_at_fixed_shape_and_sites_GPa": 95, "stress_xx_yy_zz_GPa_tension_positive": [3.3, 3.3, 0.0], "atoms": [{"element": "Zr", "neighbours_ang": "6 Zr at 3.179, 6 Zr at 3.310"}]}, "run_times": ["r²SCAN relaxation of the perfect crystal, in the DFT code (2 atoms): 15 s on 8 vCPUs (AMD EPYC).", "a search of paths of slip on the learned potential PET-MAD (6 atoms): 16 s on 16 vCPUs (AMD EPYC).", "r²SCAN single points of the perfect crystal, in the DFT code (8 atoms): 115 s on 8 vCPUs (AMD EPYC).", "r²SCAN relaxations and single points along a slip, in the DFT code, 3 runs (8 atoms): 190 to 1,357 s each on 16 vCPUs (Intel Xeon 6975P-C, Intel Xeon Platinum 8488C).", "PBEsol search for the perfect crystal's volume, in the DFT code (2 atoms): 27 s on 8 vCPUs (Intel Xeon).", "PBEsol single points on r²SCAN's structures, in the DFT code (8 atoms): 59 s on 16 vCPUs (AMD EPYC).", "RPBE search for the perfect crystal's volume, in the DFT code (2 atoms): 25 s on 8 vCPUs (Intel Xeon).", "RPBE single points on r²SCAN's structures, in the DFT code (8 atoms): 103 s on 16 vCPUs (Intel Xeon).", "LDA search for the perfect crystal's volume, in the DFT code (2 atoms): 25 s on 8 vCPUs (Intel Xeon).", "LDA single points on r²SCAN's structures, in the DFT code (8 atoms): 81 s on 16 vCPUs (AMD EPYC)."]}